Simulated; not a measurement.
{"subject": "Diffusion of the Al vacancy along the Σ3 (111)[1-10] symmetric tilt boundary of RuAl (CsCl type)", "series": ["Vacancies, alone or with a guest, diffusing along the Σ3 (111)[1-10] symmetric tilt boundary of RuAl (CsCl type), in which the moving element changes", "Diffusion of the Al vacancy along grain boundaries of RuAl (CsCl type), in which the boundary changes"], "method": "Plane-wave PAW r²SCAN, at a cutoff of 450 eV, with no spin–orbit coupling, zero-point energy, tunnelling or entropy. The periodic cell has 112 sites and one defect, 8.4 Å from its images. Its size is fixed, as are the atoms at its second boundary, 12.5 Å away. The perfect crystal's cell has 128 sites, and meshes that are about as dense. A learned potential proposed the defect's forms and the hops between them, some of several atoms at once, within about 4.5 Å of the boundary. An optimiser of ours then relaxed on r²SCAN's forces the forms that might be lowest, and the forms and saddles of the lowest routes, aiming at 0.03 eV/Å, on 6 k-points and with a Gaussian smearing of 0.25 eV. Those runs had no spin. Each relaxed hop was traced from end to end, in steps that move no atom by more than about 1 Å, so a short one may have no points but its ends and its top. No frequencies were calculated. Each energy is a single point on 39 k-points, with a search for lower electronic states, extrapolated from a smearing of 0.15 eV. There the program solves a few k-points and interpolates to the rest, and the search's trials take a coarser mesh. The other methods are such single points on r²SCAN's deciding structures, on 39 k-points, scaled to their own volume of RuAl: PBEsol (360 eV, lengths × 0.9975) and RPBE (360 eV, lengths × 1.0131). Lengths, charges and moments are r²SCAN's. A route is a chain of hops that carries the defect on without end, at least partly along the named direction, and its migration barrier is its highest point over that defect's lowest form. Either element could hop into the vacancy, making antisites near it (up to three in the search's starts), so the defect is any such group that lacks one Al atom, and it travels whole. Routes that need a second vacancy are left out. The clean boundary has the crystal's composition, and a strongly bound defect may mean that a real one doesn't. Each migration barrier counts from the lowest state in its own cell, so where the boundary binds the mover it can have a higher one than the crystal and still carry more.", "known_errors": "In random cases without a gap, a second search, twice as hard and on another potential, changed the easiest direction's value by 0.03 eV on average (2% of the mean value), and by over 0.1 eV in 4 of 32, and the other direction's by 0.02 eV on average (1% of the mean value), and by over 0.1 eV in 3 of 32. In tests, mostly of metals' grain boundaries, a new search in a cell of about twice the area changed the easiest direction's value by 0.15 eV on average (8% of the mean value), and by over 0.1 eV in 7 of 12, and the other direction's by 0.13 eV on average (6% of the mean value), and by over 0.1 eV in 3 of 11. One ordered boundary or interface at 0 K isn't a real one, which is more disordered and has many routes. ", "lab_check": "Too few measurements could be compared to pass or fail our migration barriers in conducting compounds. The mean error of r²SCAN was 1.56 eV for 3 loosely measured activation energies of guests in films of TiN (205% of their size, with all of ours too high). Such measurements disagree widely, and a film may have open gaps between its grains.", "clean_boundary": {"method": "r²SCAN", "crystal": "CsCl type", "sigma": 3, "disorientation_deg": 60.0, "energy_J_m2": 1.557, "excess_volume_A": 0.43, "roomiest_hole_radius_A": 2.08, "roomiest_hole_radius_in_the_bulk_A": 1.67, "repeat_in_coincidence_cells": 1, "found_by": "A search of 1,140 trials on interatomic potentials, ranked by the learned PET-MAD, varied the grains' slide, the boundary's number of atoms and its repeat, at the crystal's composition. r²SCAN relaxed the lowest candidates, and this is the lowest of those that ended soundly, or the simplest that ties with it."}, "doubts": ["Some of these results are doubtful; see the notes after them."], "in_the_perfect_crystal": [{"defect": "the Al vacancy", "searched": {"PET-MAD": {"starts": 131, "forms": 96, "paths": 316}, "r²SCAN": {"forms": 9, "paths": 2, "further_tops_looked_at": 2}}, "forms": [{"form": "A", "antisites": ["Ru on Al, 4.9 Å from the empty site"], "element_of_the_empty_site": "Ru", "emptiest_Ru_site_before_it_was_emptied": {"neighbours_A": {"Al": [2.58, 2.58, 2.58, 2.58, 2.58, 2.58, 2.58, 2.58], "Ru": [2.98, 2.98, 2.98, 2.98, 2.98, 2.98]}, "next_atom_beyond_those_A": 4.22, "Voronoi_volume_A3": 13.3}, "nearest_atom_to_that_site_now_A": 2.59, "over_the_lowest_form_eV": {"r²SCAN": 0.0}}, {"form": "B", "antisites": ["Ru on Al, 2.6 Å from the empty site"], "element_of_the_empty_site": "Ru", "emptiest_Ru_site_before_it_was_emptied": {"neighbours_A": {"Al": [2.58, 2.58, 2.58, 2.58, 2.58, 2.58, 2.58, 2.58], "Ru": [2.98, 2.98, 2.98, 2.98, 2.98, 2.98]}, "next_atom_beyond_those_A": 4.22, "Voronoi_volume_A3": 13.3}, "nearest_atom_to_that_site_now_A": 2.34, "over_the_lowest_form_eV": {"r²SCAN": 0.01}}, {"form": "C", "emptiest_Al_site_before_it_was_emptied": {"neighbours_A": {"Ru": [2.58, 2.58, 2.58, 2.58, 2.58, 2.58, 2.58, 2.58], "Al": [2.98, 2.98, 2.98, 2.98, 2.98, 2.98]}, "next_atom_beyond_those_A": 4.22, "Voronoi_volume_A3": 13.3}, "nearest_atom_to_that_site_now_A": 2.48, "over_the_lowest_form_eV": {"r²SCAN": 0.76}}, {"form": "D", "antisites": ["Al on Ru, 3.0 Å from the empty site", "Ru on Al, 2.6 Å from the empty site", "Ru on Al, 2.6 Å from the empty site"], "element_of_the_empty_site": "Ru", "emptiest_Ru_site_before_it_was_emptied": {"neighbours_A": {"Al": [2.58, 2.58, 2.58, 2.58, 2.58, 2.58, 2.58, 2.58], "Ru": [2.98, 2.98, 2.98, 2.98, 2.98, 2.98]}, "next_atom_beyond_those_A": 4.22, "Voronoi_volume_A3": 13.3}, "nearest_atom_to_that_site_now_A": 2.39, "over_the_lowest_form_eV": {"r²SCAN": 1.12}}, {"form": "E", "antisites": ["Al on Ru, 4.2 Å from the empty site", "Ru on Al, 2.6 Å from the empty site", "Ru on Al, 2.6 Å from the empty site"], "element_of_the_empty_site": "Ru", "emptiest_Ru_site_before_it_was_emptied": {"neighbours_A": {"Al": [2.58, 2.58, 2.58, 2.58, 2.58, 2.58, 2.58, 2.58], "Ru": [2.98, 2.98, 2.98, 2.98, 2.98, 2.98]}, "next_atom_beyond_those_A": 4.22, "Voronoi_volume_A3": 13.3}, "nearest_atom_to_that_site_now_A": 2.31, "over_the_lowest_form_eV": {"r²SCAN": 1.13}}, {"form": "F", "antisites": ["Al on Ru, 4.2 Å from the empty site", "Ru on Al, 2.6 Å from the empty site", "Ru on Al, 2.6 Å from the empty site"], "element_of_the_empty_site": "Ru", "emptiest_Ru_site_before_it_was_emptied": {"neighbours_A": {"Al": [2.58, 2.58, 2.58, 2.58, 2.58, 2.58, 2.58, 2.58], "Ru": [2.98, 2.98, 2.98, 2.98, 2.98, 2.98]}, "next_atom_beyond_those_A": 4.22, "Voronoi_volume_A3": 13.3}, "nearest_atom_to_that_site_now_A": 2.3, "over_the_lowest_form_eV": {"r²SCAN": 1.36}}, {"form": "G", "antisites": ["Al on Ru, 3.0 Å from the empty site", "Ru on Al, 2.6 Å from the empty site", "Ru on Al, 4.9 Å from the empty site"], "element_of_the_empty_site": "Ru", "emptiest_Ru_site_before_it_was_emptied": {"neighbours_A": {"Al": [2.58, 2.58, 2.58, 2.58, 2.58, 2.58, 2.58, 2.58], "Ru": [2.98, 2.98, 2.98, 2.98, 2.98, 2.98]}, "next_atom_beyond_those_A": 4.22, "Voronoi_volume_A3": 13.3}, "nearest_atom_to_that_site_now_A": 2.54, "over_the_lowest_form_eV": {"r²SCAN": 1.44}}, {"form": "H", "antisites": ["Al on Ru, 3.0 Å from the empty site", "Ru on Al, 2.6 Å from the empty site", "Ru on Al, 2.6 Å from the empty site"], "element_of_the_empty_site": "Ru", "emptiest_Ru_site_before_it_was_emptied": {"neighbours_A": {"Al": [2.58, 2.58, 2.58, 2.58, 2.58, 2.58, 2.58, 2.58], "Ru": [2.98, 2.98, 2.98, 2.98, 2.98, 2.98]}, "next_atom_beyond_those_A": 4.22, "Voronoi_volume_A3": 13.3}, "nearest_atom_to_that_site_now_A": 2.35, "over_the_lowest_form_eV": {"r²SCAN": 1.72}}], "main_hops": [{"hop": 1, "between_forms": ["C", "B"], "atoms_that_move_A": [["Ru", 2.24]], "Ru_at_the_top": {"neighbours_A": {"Ru": [2.47, 2.48, 2.48], "Al": [2.61, 2.61, 2.61]}, "next_atom_beyond_those_A": 3.16, "Voronoi_volume_A3": 16.4, "Bader_charge_e": -0.6, "moment_muB": 0.2}, "top_over_its_two_ends_eV": {"r²SCAN": [0.73, 1.49]}, "top_over_the_lowest_form_eV": {"r²SCAN": 1.5}}, {"hop": 2, "between_forms": ["H", "B"], "atoms_that_move_A": [["Al", 2.66], ["Ru", 2.37]], "Al_at_the_top": {"neighbours_A": {"Ru": [2.53, 2.59, 2.7, 2.7, 2.83, 3.02, 3.03], "Al": [2.65, 2.69, 2.69, 2.73, 2.75, 2.76]}, "next_atom_beyond_those_A": 4.09, "Voronoi_volume_A3": 13.9, "Bader_charge_e": 1.49, "moment_muB": -0.0}, "top_over_its_two_ends_eV": {"r²SCAN": [0.89, 2.6]}, "top_over_the_lowest_form_eV": {"r²SCAN": 2.61}}], "lowest_route_in_any_direction": {"hops_in_a_repeat": 4, "repeat_A": 4.21, "highest_hop": 2, "migration_barrier_eV": {"r²SCAN": 2.61, "PBEsol": 2.68, "RPBE": 2.48}}}], "at_the_boundary": [{"defect": "the Al vacancy", "searched": {"PET-MAD": {"starts": 698, "forms": 262, "paths": 1083}, "r²SCAN": {"forms": 7, "paths": 1, "further_tops_looked_at": 2}}, "forms": [{"form": "A", "antisites": ["Ru on Al, 2.7 Å from the empty site"], "element_of_the_empty_site": "Ru", "emptiest_Ru_site_before_it_was_emptied": {"height_A": 1.16, "neighbours_A": {"Ru": [2.32, 2.83, 2.83, 2.83], "Al": [2.56, 2.56, 2.56, 2.6, 2.7, 2.7, 2.7]}, "next_atom_beyond_those_A": 3.96, "Voronoi_volume_A3": 13.6}, "nearest_atom_to_that_site_now_A": 1.93, "over_the_lowest_form_eV": {"r²SCAN": 0.0}}, {"form": "B", "antisites": ["Ru on Al, 5.0 Å from the empty site"], "element_of_the_empty_site": "Ru", "emptiest_Ru_site_before_it_was_emptied": {"height_A": 1.16, "neighbours_A": {"Ru": [2.32, 2.83, 2.83, 2.83], "Al": [2.56, 2.56, 2.56, 2.6, 2.7, 2.7, 2.7]}, "next_atom_beyond_those_A": 3.96, "Voronoi_volume_A3": 13.6}, "nearest_atom_to_that_site_now_A": 1.71, "over_the_lowest_form_eV": {"r²SCAN": 0.16}}, {"form": "C", "atoms_between_sites": ["Ru"], "element_of_the_empty_site": "Ru", "emptiest_Ru_site_before_it_was_emptied": {"height_A": 1.16, "neighbours_A": {"Ru": [2.32, 2.83, 2.83, 2.83], "Al": [2.56, 2.56, 2.56, 2.6, 2.7, 2.7, 2.7]}, "next_atom_beyond_those_A": 3.96, "Voronoi_volume_A3": 13.6}, "nearest_atom_to_that_site_now_A": 1.64, "host_atoms_well_off_their_sites": 1, "over_the_lowest_form_eV": {"r²SCAN": 0.16}}, {"form": "D", "antisites": ["Al on Ru, 4.9 Å from the empty site"], "atoms_between_sites": ["Ru", "Ru", "Ru", "Ru"], "element_of_the_empty_site": "Al", "emptiest_Al_site_before_it_was_emptied": {"height_A": 1.96, "neighbours_A": {"Ru": [2.52, 2.52, 2.52, 2.53, 2.56, 2.56, 2.56], "Al": [3.03, 3.03, 3.03, 3.12, 3.12, 3.12]}, "next_atom_beyond_those_A": 3.92, "Voronoi_volume_A3": 14.4}, "nearest_atom_to_that_site_now_A": 1.59, "host_atoms_well_off_their_sites": 3, "over_the_lowest_form_eV": {"r²SCAN": 0.4}}, {"form": "E", "atoms_between_sites": ["Ru"], "element_of_the_empty_site": "Ru", "emptiest_Ru_site_before_it_was_emptied": {"height_A": 1.16, "neighbours_A": {"Ru": [2.32, 2.83, 2.83, 2.83], "Al": [2.56, 2.56, 2.56, 2.6, 2.7, 2.7, 2.7]}, "next_atom_beyond_those_A": 3.96, "Voronoi_volume_A3": 13.6}, "nearest_atom_to_that_site_now_A": 1.79, "host_atoms_well_off_their_sites": 1, "over_the_lowest_form_eV": {"r²SCAN": 0.5}}, {"form": "F", "emptiest_Al_site_before_it_was_emptied": {"height_A": 1.96, "neighbours_A": {"Ru": [2.52, 2.52, 2.52, 2.53, 2.56, 2.56, 2.56], "Al": [3.03, 3.03, 3.03, 3.12, 3.12, 3.12]}, "next_atom_beyond_those_A": 3.92, "Voronoi_volume_A3": 14.4}, "nearest_atom_to_that_site_now_A": 2.39, "over_the_lowest_form_eV": {"r²SCAN": 0.64}}, {"form": "G", "emptiest_Al_site_before_it_was_emptied": {"height_A": 0.0, "neighbours_A": {"Ru": [2.61, 2.61, 2.7, 2.7, 2.7, 2.7, 2.7, 2.7], "Al": [3.12, 3.12, 3.12, 3.12, 3.12, 3.12]}, "next_atom_beyond_those_A": 4.22, "Voronoi_volume_A3": 15.8}, "nearest_atom_to_that_site_now_A": 2.58, "over_the_lowest_form_eV": {"r²SCAN": 0.64}}], "main_hops": [{"hop": 1, "between_forms": ["F", "G"], "atoms_that_move_A": [["Al", 3.19]], "Al_at_the_top": {"height_A": 0.49, "neighbours_A": {"Ru": [2.4, 2.4, 2.56, 2.65, 2.65], "Al": [2.73]}, "next_atom_beyond_those_A": 3.11, "Voronoi_volume_A3": 17.9, "Bader_charge_e": 1.88}, "top_over_its_two_ends_eV": {"r²SCAN": [1.43, 1.42]}, "top_over_the_lowest_form_eV": {"r²SCAN": 2.07}}], "lowest_route_along_[1-10]": {"hops_in_a_repeat": 2, "repeat_A": {"[1-10]": 2.11, "[11-2]": 3.65}, "highest_hop": 1, "migration_barrier_eV": {"r²SCAN": 2.07, "PBEsol": 2.32, "RPBE": 1.97}}, "lowest_route_along_[11-2]": {"hops_in_a_repeat": 2, "repeat_A": {"[1-10]": 2.11, "[11-2]": 3.65}, "highest_hop": 1, "migration_barrier_eV": {"r²SCAN": 2.07, "PBEsol": 2.32, "RPBE": 1.97}}}], "result": {"in the perfect crystal": {"migration_barrier_eV": {"r²SCAN": 2.61, "PBEsol": 2.68, "RPBE": 2.48}}, "along [1-10]": {"migration_barrier_eV": {"r²SCAN": 2.07, "PBEsol": 2.32, "RPBE": 1.97}}, "along [11-2]": {"migration_barrier_eV": {"r²SCAN": 2.07, "PBEsol": 2.32, "RPBE": 1.97}}, "segregation_energy_eV_negative_if_bound": {"r²SCAN": -1.11, "PBEsol": -1.34, "RPBE": -1.15}, "easiest_top_over_the_lowest_state_in_the_perfect_crystal_eV": {"r²SCAN": 0.95, "PBEsol": 0.98, "RPBE": 0.82}, "easiest_direction_less_the_perfect_crystal_eV": {"r²SCAN": -0.55, "PBEsol": -0.36, "RPBE": -0.51}, "agreement": "The methods agree on the sign. In r²SCAN, PBEsol and RPBE the migration barrier is lower along the boundary. They span 0.19 eV, or 35% of the largest.", "with_the_segregation_energy_counted": {"about": "That difference plus the segregation energy is the change in the activation energy of the flux that this defect carries, while it's dilute and in equilibrium with the perfect crystal. A strongly bound one soon fills its sites, and then gains less. Another defect may carry more.", "easiest_direction_less_the_perfect_crystal_eV": {"r²SCAN": -1.66, "PBEsol": -1.7, "RPBE": -1.66}, "agreement": "The methods agree on the sign. In r²SCAN, PBEsol and RPBE that flux has a lower activation energy along the boundary. They span 0.04 eV, or 2% of the largest."}, "log10_rates": {"about": "The common logarithm of (kT/h) exp(−E/kT), per second, with that migration barrier as E. The prefactor is assumed, and entropies and correlation are left out, so it may be off by a few powers of ten. It's for a defect that is already there.", "at_100_C": {"easiest direction": {"r²SCAN": -15.1, "PBEsol": -18.4, "RPBE": -13.7, "spread": 4.7}, "perfect crystal": {"r²SCAN": -22.4, "PBEsol": -23.3, "RPBE": -20.6, "spread": 2.7}}, "at_400_C": {"easiest direction": {"r²SCAN": -2.4, "PBEsol": -4.2, "RPBE": -1.6, "spread": 2.6}, "perfect crystal": {"r²SCAN": -6.4, "PBEsol": -6.9, "RPBE": -5.4, "spread": 1.5}}}}, "structures": {"of": "the Al vacancy, at the boundary, relaxed in r²SCAN", "cell_A": [[8.4373, 0.0, 0.0], [4.2186, 7.3069, 0.0], [0.0, 0.0, 24.9677]], "boundary_at_z_A": 12.48, "symbols": "Ru Ru Ru Ru Ru Ru Ru Ru Al Al Al Al Al Al Al Al Al Al Al Al Ru Ru Ru Ru Ru Ru Ru Ru Ru Ru Ru Ru Ru Ru Ru Ru Ru Ru Ru Ru Ru Ru Ru Ru Ru Ru Ru Ru Ru Ru Ru Ru Ru Ru Ru Ru Ru Ru Ru Ru Ru Ru Ru Ru Ru Ru Ru Ru Al Al Al Al Al Al Al Al Al Al Al Al Al Al Al Al Al Al Al Al Al Al Al Al Al Al Al Al Al Al Al Al Al Al Al Al Al Al Al Al Al Al Al", "lowest_form_A": [[2.11, 0.0, 1.16], [2.11, 0.0, 23.81], [4.22, 3.65, 1.16], [4.22, 3.65, 23.81], [6.33, 0.0, 1.16], [6.33, 0.0, 23.81], [8.44, 3.65, 1.16], [8.44, 3.65, 23.81], [4.22, 1.22, 0.0], [2.11, 2.44, 1.96], [2.11, 2.44, 23.01], [6.33, 4.87, 0.0], [4.22, 6.09, 1.96], [4.22, 6.09, 23.01], [8.44, 1.22, 0.0], [6.33, 2.44, 1.96], [6.33, 2.44, 23.01], [10.55, 4.87, 0.0], [8.44, 6.09, 1.96], [8.44, 6.09, 23.01], [4.22, 1.22, 2.63], [2.12, 2.43, 4.5], [2.11, -0.01, 6.25], [4.23, 1.21, 8.0], [2.13, 2.42, 9.76], [2.12, 0.05, 11.31], [2.06, 0.06, 13.67], [2.14, 2.42, 15.24], [4.2, 1.23, 16.98], [2.1, -0.0, 18.71], [2.1, 2.44, 20.48], [4.22, 1.22, 22.35], [6.33, 4.87, 2.63], [4.22, 6.08, 4.51], [4.23, 3.66, 6.25], [6.36, 4.85, 8.03], [4.26, 6.07, 9.9], [4.19, 3.62, 11.31], [4.15, 3.66, 13.68], [4.18, 6.11, 14.97], [6.33, 4.87, 16.92], [4.22, 3.66, 18.71], [4.21, 6.09, 20.45], [6.33, 4.87, 22.34], [8.44, 1.22, 2.62], [6.33, 2.43, 4.51], [6.34, -0.01, 6.26], [8.45, 1.23, 8.02], [6.32, 2.41, 9.88], [6.37, -0.02, 11.36], [6.4, -0.04, 13.66], [6.28, 2.43, 15.08], [8.42, 1.25, 16.89], [6.32, 0.0, 18.72], [6.33, 2.44, 20.46], [8.43, 1.22, 22.35], [10.55, 4.87, 2.62], [8.44, 6.08, 4.51], [8.44, 3.65, 6.31], [10.54, 4.86, 8.02], [8.45, 6.11, 9.88], [8.57, 3.58, 11.72], [2.19, 2.39, 12.51], [8.42, 6.13, 15.08], [10.52, 4.87, 16.89], [8.43, 3.66, 18.68], [8.44, 6.09, 20.46], [10.54, 4.87, 22.35], [2.11, -0.01, 3.76], [4.23, 1.21, 5.38], [2.12, 2.43, 7.1], [2.12, -0.01, 8.74], [4.22, 1.22, 10.55], [4.21, 1.23, 14.4], [2.08, -0.02, 16.23], [2.09, 2.45, 17.89], [4.21, 1.22, 19.6], [2.1, -0.0, 21.21], [4.22, 3.65, 3.76], [6.34, 4.86, 5.39], [4.23, 6.08, 7.15], [4.24, 3.66, 8.74], [6.42, 4.82, 10.6], [4.31, 6.04, 12.43], [6.4, 4.83, 14.38], [4.22, 3.69, 16.23], [4.2, 6.1, 17.8], [6.32, 4.87, 19.58], [4.22, 3.66, 21.21], [6.34, -0.0, 3.76], [8.44, 1.22, 5.38], [6.34, 2.43, 7.15], [6.35, -0.01, 8.75], [8.46, 1.27, 10.59], [6.32, 2.49, 12.49], [8.46, 1.47, 14.26], [6.31, 0.01, 16.24], [6.32, 2.44, 17.83], [8.43, 1.23, 19.56], [6.33, -0.0, 21.21], [8.44, 3.65, 3.78], [10.55, 4.86, 5.38], [8.45, 6.09, 7.15], [8.44, 3.66, 8.96], [10.51, 4.82, 10.59], [8.39, 6.07, 12.48], [10.34, 4.72, 14.26], [8.41, 3.67, 16.09], [8.43, 6.09, 17.83], [10.54, 4.87, 19.56], [8.43, 3.66, 21.19]], "top_of_the_easiest_route_A": [[2.11, 0.0, 1.16], [2.11, 0.0, 23.81], [4.22, 3.65, 1.16], [4.22, 3.65, 23.81], [6.33, 0.0, 1.16], [6.33, 0.0, 23.81], [8.44, 3.65, 1.16], [8.44, 3.65, 23.81], [4.22, 1.22, 0.0], [2.11, 2.44, 1.96], [2.11, 2.44, 23.01], [6.33, 4.87, 0.0], [4.22, 6.09, 1.96], [4.22, 6.09, 23.01], [8.44, 1.22, 0.0], [6.33, 2.44, 1.96], [6.33, 2.44, 23.01], [10.55, 4.87, 0.0], [8.44, 6.09, 1.96], [8.44, 6.09, 23.01], [4.22, 1.22, 2.62], [2.11, 2.44, 4.49], [2.1, -0.0, 6.24], [4.22, 1.22, 8.0], [2.18, 2.4, 9.83], [2.02, -0.16, 11.29], [2.11, 0.04, 13.63], [2.1, 2.44, 15.02], [4.22, 1.21, 16.99], [2.11, 0.0, 18.73], [2.11, 2.43, 20.47], [4.22, 1.22, 22.35], [6.33, 4.87, 2.62], [4.22, 6.09, 4.5], [4.22, 3.66, 6.24], [6.32, 4.88, 8.02], [4.15, 6.13, 9.89], [4.31, 3.8, 11.29], [4.18, 3.63, 13.63], [4.24, 6.08, 15.14], [6.33, 4.87, 16.99], [4.22, 3.65, 18.73], [4.22, 6.09, 20.48], [6.33, 4.87, 22.35], [8.44, 1.22, 2.62], [6.32, 2.44, 4.49], [6.33, 0.0, 6.21], [8.43, 1.23, 7.99], [6.24, 2.33, 9.96], [6.19, 0.08, 11.17], [6.28, 0.02, 13.53], [6.34, 2.46, 15.14], [8.44, 1.21, 16.97], [6.33, -0.0, 18.71], [6.33, 2.43, 20.48], [8.44, 1.22, 22.35], [10.54, 4.87, 2.62], [8.44, 6.09, 4.49], [8.43, 3.66, 6.27], [10.53, 4.87, 7.99], [8.48, 6.22, 9.96], [8.47, 3.64, 11.38], [8.51, 3.61, 13.67], [8.42, 6.06, 15.15], [10.55, 4.87, 16.97], [8.44, 3.65, 18.73], [8.44, 6.08, 20.48], [10.55, 4.87, 22.35], [2.11, 0.0, 3.75], [4.21, 1.22, 5.39], [2.11, 2.43, 7.12], [2.1, 0.02, 8.72], [3.36, 1.71, 11.99], [4.27, 1.19, 14.52], [2.12, -0.0, 16.23], [2.11, 2.44, 17.82], [4.22, 1.21, 19.61], [2.11, -0.0, 21.22], [4.22, 3.65, 3.75], [6.33, 4.87, 5.37], [4.21, 6.09, 7.13], [4.2, 3.65, 8.72], [6.44, 4.8, 10.5], [4.13, 6.14, 12.54], [6.33, 4.87, 14.43], [4.22, 3.65, 16.23], [4.22, 6.09, 17.85], [6.33, 4.87, 19.61], [4.22, 3.65, 21.22], [6.32, 0.0, 3.74], [8.44, 1.23, 5.36], [6.32, 2.44, 7.13], [6.34, -0.0, 8.65], [8.49, 1.27, 10.52], [6.33, 2.48, 12.55], [8.39, 1.17, 14.43], [6.33, -0.0, 16.17], [6.34, 2.43, 17.85], [8.44, 1.21, 19.6], [6.33, -0.0, 21.21], [8.43, 3.65, 3.76], [10.54, 4.87, 5.36], [8.43, 6.1, 7.12], [8.44, 3.66, 8.79], [10.52, 4.8, 10.52], [8.4, 6.07, 12.55], [10.56, 4.94, 14.43], [8.44, 3.65, 16.25], [8.44, 6.08, 17.85], [10.55, 4.87, 19.6], [8.44, 3.65, 21.22]]}, "notes_on_the_results": {"doubts": ["For the Al vacancy, in the perfect crystal: the final single point at its lowest form is magnetic, which lowers it by 0.44 eV in r²SCAN, 0.11 eV in PBEsol and 0.19 eV in RPBE, and it wasn't relaxed in that state.", "For the Al vacancy, in the perfect crystal: the final single point at its highest point in any direction is magnetic, which lowers it by 0.10 eV in r²SCAN, and it wasn't relaxed in that state."]}, "run_times": ["search for forms and paths on the learned potential PET-MAD (111 atoms): 4,158 s on 16 vCPUs (AMD EPYC).", "r²SCAN relaxations of forms, paths and saddles in the DFT code, 16 runs (111 to 127 atoms): 115 to 949 s each on 8 vCPUs (AMD EPYC, Intel Xeon).", "search for forms and paths on the learned potential PET-MAD, 8 runs (111 to 127 atoms): 3 to 3,235 s each on 8 vCPUs (AMD EPYC).", "r²SCAN single point, with a search for lower electronic states, in the DFT code, 9 runs (111 to 112 atoms): 447 to 1,129 s each on 8 vCPUs (AMD EPYC, Intel Xeon).", "PBEsol stresses of the perfect crystal, for its lattice, in the DFT code (2 atoms): 5 s on 16 vCPUs (AMD EPYC).", "PBEsol single point, with a search for lower electronic states, in the DFT code, 3 runs (111 to 112 atoms): 267 to 329 s each on 8 vCPUs (AMD EPYC).", "RPBE stresses of the perfect crystal, for its lattice, in the DFT code (2 atoms): 5 s on 16 vCPUs (AMD EPYC).", "RPBE single point, with a search for lower electronic states, in the DFT code, 3 runs (111 to 112 atoms): 218 to 354 s each on 8 vCPUs (AMD EPYC).", "r²SCAN single point, with a search for lower electronic states, in the DFT code, 11 runs (127 to 128 atoms): 28 to 53 s each on one H200.", "PBEsol single point, with a search for lower electronic states, in the DFT code, 4 runs (127 to 128 atoms): 17 to 20 s each on one H200.", "RPBE single point, with a search for lower electronic states, in the DFT code, 4 runs (127 to 128 atoms): 17 to 26 s each on one H200."]}